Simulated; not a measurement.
{"formula": "CmOAt", "space_group": "P4/nmm", "property": "effective masses", "method": {"name": "r²SCAN+rVV10 without spin–orbit coupling or phonons, as the bare bands' conductivity masses, averaged over each edge's carriers at 300 K", "program": "The DFT code and BoltzTraP2 26.3.1", "known_error": "We have no test on magnets or on f bands, whose masses depend strongly on the functional."}, "notes": ["A carrier's mass is the harmonic mean over directions.", "The distance to the next band is the least at one k-point, among the states within 0.1 eV of the edge.", "The moments are held in their order, which a real crystal may have lost at 300 K. Another order, even of nearly the same energy, can halve or double a heavy mass.", "In reality an actinide's 5f bands are much changed by spin–orbit coupling and by correlation, which are left out, so the figures for any edge that is made of them are only a rough guide.", "Coordinates of k are in the reciprocal axes of the conventional cell.", "The remaining notes are on the crystal's structure and ground state.", "Nearly all the compounds of At and Cm from which the hull is built are copies of like elements' compounds, so a missing competing phase is likelier than usual.", "Spin–orbit coupling, left out unless a result names it, is strong in At. In our r²SCAN tests it raised four astatides' formation energies by 0.2 eV per At atom, lowered KAtF₄'s by as much, and narrowed the astatides' gaps by up to 0.9 eV.", "The gap in r²SCAN+rVV10 is typically 20 to 30% too narrow, by our tests.", "With spin–orbit coupling a gap in r²SCAN+rVV10 is usually too narrow, so it needn't be nearer the real one than the gap without.", "r²SCAN+rVV10 can choose the wrong magnetic order, or give one to a crystal that really has none."], "caution": "Some of these results are doubtful; see the notes after them.", "values": {"electron_mass_mₑ": 2.3, "electron_masses_by_direction_mₑ": {"in the ab plane": 1.6, "along c": 13}, "electron_density_of_states_mass_mₑ": 3.5, "effective_density_of_conduction_states_at_300_K_per_cm3": 1.6e+20, "conduction_bottom_at": "Γ", "distance_to_the_next_conduction_band_of_its_spin_eV": 0.03, "hole_mass_mₑ": 0.74, "hole_masses_by_direction_mₑ": {"in the ab plane": 0.51, "along c": 8.6}, "hole_density_of_states_mass_mₑ": 5.2, "effective_density_of_valence_states_at_300_K_per_cm3": 3e+20, "valence_top_at": "R", "distance_to_the_next_valence_band_of_its_spin_eV": 0.21}, "structure": {"origin_choice": 2, "cell": {"a": 4.045, "c": 9.5}, "sites": [["Cm", "2c", 0.25, 0.25, 0.1208], ["O", "2a", 0.75, 0.25, 0], ["At", "2c", 0.25, 0.25, 0.6717]], "relaxed_in": "r²SCAN+rVV10", "starting_structure": "a guess, made by putting other elements into another crystal's structure, with its cell estimated from like compounds, by learned potentials and a fit to DFT's volumes"}, "ground_state": {"method": "r²SCAN+rVV10", "program": "dft", "energy_above_hull_meV_per_atom": 0, "magnetic_order": "antiferromagnetic"}, "notes_on_the_results": {"notes": ["HSE06 puts the valence top near k = (0.4, 0, 0), so the holes' masses may differ from these."]}, "run_times": {"this_property": ["r²SCAN+rVV10 single point with band energies, 2 runs (6 atoms, 256 k-points, spin-polarised): 70 s (bands at 1 k-point) and 2.1 min (bands at 40 k-points) on 4 vCPUs (Intel Xeon).", "r²SCAN+rVV10 single point with band energies, 5 runs (6 atoms, 256 k-points, spin-polarised): from 55 s (bands at 249 k-points) to 96 s (bands at 320 k-points) on 16 vCPUs (Intel Xeon), summing to 6.2 min.", "BoltzTraP2, band interpolation and Boltzmann transport (6 atoms, 20 bands, 687 irreducible k-points): 26 s on 4 vCPUs (Intel Xeon).", "Together these used 1.9 vCPU-hours."]}}